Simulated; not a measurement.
{"material": "Fm-3m Au(111) on P6₃mc CdBr₂(0001) [4H polytype]", "family": "metals on semiconductors and insulators", "design": {"substrate": "CdBr2", "film": "Au", "fit": 1}, "method": "One abrupt interface between two stoichiometric slabs in vacuum, at 0 K, with the film strained to the substrate. Indices are on the axes of each space group's standard setting. Each crystal was relaxed beforehand in r²SCAN+rVV10 in VASP. The learned potential PET-MAD ranked its faces and endings, and with D3 chose the arrangement, and but for magnetic metals and some other magnets set the film's thinning and inner displacements and each slab's far face, which DFT holds as they are. r²SCAN+rVV10 in our DFT code (PAW, 480 eV, dipole correction) relaxed up to 6 Å on each side of the interface, and the same atoms of each slab alone, for up to three pairs of endings. The values are those of the pair with the highest work of separation less the cost of its two cuts, which is the potential's less what the bare slabs gain in DFT. Band edges are those of the unstrained bulk crystals in HSE06, plus any spin–orbit shift from r²SCAN in VASP, lined up by the atoms' potentials in each slab's middle, and followed to the interface along any field there.", "check_against_measurements": {"summary": "The barriers were compared with published measurements on 249 pairs, whatever face was measured and with a pair's two barriers related by its measured gap, and were 0.45 eV off for electrons and 0.53 for holes (root mean square), with the largest misses on wide gaps. Their differences between two substrates under one metal beat predicting none, though for electrons only narrowly without the gaps of over 5 eV, but those between two metals on one substrate didn't: they were 0.44 eV off against 0.38, though 70% of those measured at 0.2 eV or more had the right sign. The works were compared with those of 62 pairs, mostly from liquid drops on ceramics or glass and then raised by 28% (the median by which the solid metals' calculated surface energies exceed their liquids' measured surface tensions), and were 0.76 J/m² too high on average, most of all on nitrides, SiC and diamond, and their differences were worse than predicting none (1.04 against 0.54 J/m²). The dipole is unchecked. Where two metals' barriers were calculated to differ by 0.65 eV or more, the measured difference was typically a third of that, so a ranking of metals is the calculation's, and may not hold in real contacts. The 25 electron barriers that were calculated at 0.6 eV or less, with 1.5 eV or more for holes, were 0.5 eV too low on average. About a fifth of the library was added after this comparison: most of its magnets, ordered alloys and semimetals, every crystal of over 24 atoms, and those with Pr, Nd or a noble gas. Eleven electron barriers with those metals, seven of them Cr's, were then 0.77 eV off, or 0.43 without Cr on BN, which was 2.2 eV too low. Three more were stopped unfinished.", "properties": {"electron barrier": {"bar": "missed, with an error in a change of substrate of 0.63 eV, against a bar of 0.40 and 1.31 for predicting no change", "least_change_taken_as_resolved": "0.65 eV"}, "hole barrier": {"bar": "missed, with an error in a change of substrate of 0.80 eV, against a bar of 0.40 and 1.71 for predicting no change", "least_change_taken_as_resolved": "0.8 eV"}}, "failed": {"a barrier's change between two metals on one substrate": "an error of 0.44 eV, against a bar of 0.40 and 0.38 for predicting no change", "work of separation": "an error in a change of 1.04 J/m², against a bar of 0.45 and 0.54 for predicting no change"}}, "warnings": ["Nothing tests how far the two crystals would react in time, or whether this interface could be grown. Other faces, endings or oxygen contents can give very different values."], "caution": "Some of these results are doubtful; see the notes after them.", "substrate": {"formula": "CdBr2", "space_group": "P6_3mc", "lattice_lengths_A": [3.99, 3.99, 12.612], "face": "(0001)", "cells_in_the_ending": 1, "outer_planes_before_relaxing": "Br, Cd at 1.6 Å", "on_the_relaxed_bare_face": "each element's outermost atom lies at a depth of 0.0 Å for Br and 1.6 Å for Cd", "hse06_gap_eV": 3.89, "r2scan_rvv10_gap_without_spin_orbit_coupling_eV": 3.42, "spin_orbit_coupling_included": true, "bare_ionisation_energy_eV": 7.82, "bare_electron_affinity_eV": 3.94}, "film": {"formula": "Au", "space_group": "Fm-3m", "lattice_lengths_A": [4.112, 4.112, 4.112], "face": "(111)", "cells_in_the_ending": 1, "outer_planes_before_relaxing": "Au, Au at 2.4 Å", "note": "The lattice lengths are the unstrained crystal's, and the bare levels the strained film's.", "bare_work_function_eV": 5.24}, "fit": "13 cells of Au(111) on 7 of CdBr₂(0001), with [4-1-3] along [5-4-10], in 96.5 Å² and 149 atoms; the film is strained by +0.7% and +0.7% in the plane and −1.0% along its normal", "values": {"electron_barrier_eV": 0.72, "hole_barrier_eV": 3.17, "work_of_separation_J_per_m2": 0.37, "shortest_distance_across_A": 3.21, "interface_dipole_eV": 0.59}, "standard_errors": {}, "definitions": {"electron_barrier_eV": "The substrate's conduction edge less the Fermi level.", "hole_barrier_eV": "The Fermi level less the substrate's valence edge.", "work_of_separation_J_per_m2": "The energy to part the interface into two relaxed slabs, with the film still strained.", "shortest_distance_across_A": "The shortest distance between an atom of the substrate and one of the film.", "interface_dipole_eV": "How far joining raises the film's levels against the substrate's, from where a common vacuum level puts them."}, "search": ["the learned potential PET-MAD, with D3's dispersion, relaxed 32 placings, and has a work of separation of 0.34 J/m² for this one", "CdBr₂ ends, before relaxing and in one cell of its face, in Br, Cd at 1.6 Å", "this CdBr₂ is the 4H polytype, with four planes of anions to a repeat"], "other_endings": [], "bonding": "shortest distance across 3.21 Å (Au–Br, the film's atom first); contacts within 1.17 times their covalent radii and 0.7 Å of both atoms' shortest: none", "structure": {"cell_A": [[-1.995, 10.366, 0.0], [-7.98, -6.911, 0.0], [0.0, 0.0, 48.0]], "symbols": "Br Cd Br Br Cd Br Br Cd Br Br Cd Br Br Cd Br Br Cd Br Br Cd Br Br Cd Br Br Cd Br Br Cd Br Br Cd Br Br Cd Br Br Cd Br Br Cd Br Br Cd Br Br Cd Br Br Cd Br Br Cd Br Br Cd Br Br Cd Br Br Cd Br Br Cd Br Br Cd Br Br Cd Br Br Cd Br Br Cd Br Br Cd Br Br Cd Br Au Au Au Au Au Au Au Au Au Au Au Au Au Au Au Au Au Au Au Au Au Au Au Au Au Au Au Au Au Au Au Au Au Au Au Au Au Au Au Au Au Au Au Au Au Au Au Au Au Au Au Au Au Au Au Au Au Au Au Au Au Au Au Au Au", "substrate_atoms": 84, "positions_from_the_learned_potential_A": [[-5.98, -1.16, 6.69], [-3.99, -2.31, 8.25], [-5.98, -3.46, 9.81], [-3.99, -2.3, 12.96], [-5.98, -1.15, 14.53], [-5.98, -3.46, 16.1], [-5.98, -1.15, 19.26], [-3.99, -2.3, 20.83], [-5.98, -3.46, 22.4], [-3.99, -2.3, 25.53], [-5.98, -1.15, 27.05], [-5.98, -3.45, 28.65], [-7.98, 2.3, 6.69], [-5.98, 1.15, 8.25], [-7.98, -0.0, 9.81], [-5.98, 1.15, 12.96], [-7.98, 2.3, 14.53], [-7.98, 0.0, 16.1], [-7.98, 2.3, 19.26], [-5.98, 1.15, 20.83], [-7.98, 0.0, 22.4], [-5.98, 1.15, 25.53], [-7.98, 2.31, 27.04], [-7.98, 0.0, 28.63], [-3.99, 2.3, 6.69], [-1.99, 1.15, 8.25], [-3.99, -0.0, 9.81], [-2.0, 1.15, 12.96], [-3.99, 2.3, 14.53], [-3.99, 0.0, 16.1], [-3.99, 2.3, 19.26], [-2.0, 1.15, 20.83], [-3.99, 0.0, 22.4], [-1.99, 1.16, 25.54], [-3.99, 2.31, 27.06], [-3.99, 0.0, 28.65], [-5.98, 5.75, 6.69], [-3.99, 4.6, 8.25], [-5.98, 3.45, 9.81], [-3.99, 4.61, 12.96], [-5.98, 5.76, 14.53], [-5.98, 3.46, 16.1], [-5.98, 5.76, 19.26], [-3.99, 4.61, 20.83], [-5.98, 3.46, 22.4], [-3.99, 4.61, 25.53], [-5.98, 5.77, 27.06], [-5.99, 3.45, 28.64], [-7.98, -4.61, 6.69], [-7.98, 4.6, 8.25], [-2.0, 10.36, 9.81], [-7.98, 4.61, 12.96], [-7.98, -4.61, 14.53], [0.0, 0.0, 16.1], [-7.98, -4.61, 19.26], [-7.98, 4.61, 20.83], [0.0, 0.0, 22.4], [-7.98, 4.61, 25.53], [-7.97, -4.6, 27.07], [-9.96, 3.45, 28.64], [-1.99, 5.75, 6.69], [-7.98, -2.31, 8.25], [-2.0, 3.45, 9.81], [-7.98, -2.3, 12.96], [-2.0, 5.76, 14.53], [-2.0, 3.46, 16.1], [-2.0, 5.76, 19.26], [-7.98, -2.3, 20.83], [-2.0, 3.46, 22.4], [-7.98, -2.3, 25.52], [-1.99, 5.76, 27.04], [-1.99, 3.47, 28.65], [-1.99, -1.16, 6.69], [-1.99, 8.06, 8.25], [-3.99, 6.91, 9.81], [-2.0, 8.06, 12.96], [-2.0, -1.15, 14.53], [-3.99, 6.91, 16.1], [-2.0, -1.15, 19.26], [-2.0, 8.06, 20.83], [-3.99, 6.91, 22.4], [-2.0, 8.07, 25.52], [-1.99, -1.15, 27.06], [-3.97, 6.91, 28.65], [-7.24, -4.34, 41.31], [-0.79, 1.86, 38.91], [-7.4, -6.02, 36.56], [-7.25, -4.33, 34.22], [-0.8, 1.87, 31.83], [-8.01, 3.37, 41.31], [-9.54, 2.66, 38.91], [-8.16, 1.69, 36.56], [-8.01, 3.37, 34.21], [-9.54, 2.66, 31.81], [-6.32, 5.77, 41.31], [-7.85, 5.05, 38.91], [-6.48, 4.08, 36.56], [-6.32, 5.76, 34.22], [-7.86, 5.06, 31.83], [-6.78, 0.72, 41.31], [-8.31, 0.0, 38.91], [-6.94, -0.97, 36.56], [-6.79, 0.71, 34.2], [-8.33, 0.0, 31.8], [-5.09, 3.11, 41.31], [-6.63, 2.4, 38.91], [-5.25, 1.42, 36.56], [-5.1, 3.11, 34.22], [-6.63, 2.39, 31.82], [-3.4, 5.5, 41.31], [-4.94, 4.79, 38.91], [-3.56, 3.82, 36.56], [-3.41, 5.5, 34.21], [-4.95, 4.8, 31.82], [-5.55, -1.94, 41.31], [-7.09, -2.65, 38.91], [-5.71, -3.63, 36.56], [-5.56, -1.94, 34.21], [-7.1, -2.65, 31.82], [-3.86, 0.45, 41.31], [-5.4, -0.26, 38.91], [-4.02, -1.23, 36.56], [-3.87, 0.45, 34.22], [-5.41, -0.27, 31.82], [-2.18, 2.84, 41.31], [-3.71, 2.13, 38.91], [-2.33, 1.16, 36.56], [-2.18, 2.84, 34.22], [-3.72, 2.14, 31.84], [-8.47, -1.68, 41.31], [-2.02, 4.52, 38.91], [-8.62, -3.36, 36.56], [-8.47, -1.68, 34.2], [-2.03, 4.54, 31.81], [-2.64, -2.21, 41.31], [-4.17, -2.92, 38.91], [-4.79, 6.47, 36.56], [-2.64, -2.21, 34.21], [-4.18, -2.92, 31.83], [-0.95, 0.18, 41.31], [-2.48, -0.53, 38.91], [-3.1, 8.87, 36.56], [-0.95, 0.18, 34.21], [-2.48, -0.53, 31.83], [-1.72, 7.89, 41.31], [-3.25, 7.18, 38.91], [-1.87, 6.21, 36.56], [-1.72, 7.89, 34.2], [-3.25, 7.19, 31.8]], "relaxed_positions_A": [[-5.98, -1.16, 6.69], [-3.99, -2.31, 8.25], [-5.98, -3.46, 9.81], [-3.99, -2.3, 12.96], [-5.98, -1.15, 14.53], [-5.98, -3.46, 16.1], [-5.98, -1.15, 19.26], [-3.99, -2.3, 20.83], [-5.98, -3.46, 22.4], [-3.99, -2.31, 25.52], [-5.98, -1.15, 27.08], [-5.99, -3.45, 28.65], [-7.98, 2.3, 6.69], [-5.98, 1.15, 8.25], [-7.98, -0.0, 9.81], [-5.98, 1.15, 12.96], [-7.98, 2.3, 14.53], [-7.98, 0.0, 16.1], [-7.98, 2.3, 19.26], [-5.98, 1.15, 20.83], [-7.98, 0.0, 22.4], [-5.98, 1.15, 25.52], [-7.98, 2.3, 27.08], [-7.98, -0.0, 28.65], [-3.99, 2.3, 6.69], [-1.99, 1.15, 8.25], [-3.99, -0.0, 9.81], [-2.0, 1.15, 12.96], [-3.99, 2.3, 14.53], [-3.99, 0.0, 16.1], [-3.99, 2.3, 19.26], [-2.0, 1.15, 20.83], [-3.99, 0.0, 22.4], [-2.0, 1.15, 25.53], [-3.99, 2.3, 27.09], [-3.99, -0.0, 28.65], [-5.98, 5.75, 6.69], [-3.99, 4.6, 8.25], [-5.98, 3.45, 9.81], [-3.99, 4.61, 12.96], [-5.98, 5.76, 14.53], [-5.98, 3.46, 16.1], [-5.98, 5.76, 19.26], [-3.99, 4.61, 20.83], [-5.98, 3.46, 22.4], [-4.0, 4.61, 25.52], [-5.99, 5.76, 27.09], [-5.99, 3.45, 28.65], [-7.98, -4.61, 6.69], [-7.98, 4.6, 8.25], [-2.0, 10.36, 9.81], [-7.98, 4.61, 12.96], [-7.98, -4.61, 14.53], [0.0, 0.0, 16.1], [-7.98, -4.61, 19.26], [-7.98, 4.61, 20.83], [0.0, 0.0, 22.4], [-7.98, 4.61, 25.52], [-7.98, -4.6, 27.09], [-9.97, 3.45, 28.65], [-1.99, 5.75, 6.69], [-7.98, -2.31, 8.25], [-2.0, 3.45, 9.81], [-7.98, -2.3, 12.96], [-2.0, 5.76, 14.53], [-2.0, 3.46, 16.1], [-2.0, 5.76, 19.26], [-7.98, -2.3, 20.83], [-2.0, 3.46, 22.4], [-7.98, -2.3, 25.52], [-2.0, 5.76, 27.08], [-2.0, 3.46, 28.65], [-1.99, -1.16, 6.69], [-1.99, 8.06, 8.25], [-3.99, 6.91, 9.81], [-2.0, 8.06, 12.96], [-2.0, -1.15, 14.53], [-3.99, 6.91, 16.1], [-2.0, -1.15, 19.26], [-2.0, 8.06, 20.83], [-3.99, 6.91, 22.4], [-2.0, 8.06, 25.52], [-2.0, -1.15, 27.09], [-3.99, 6.91, 28.65], [-7.19, -4.32, 41.28], [-0.74, 1.88, 38.88], [-7.35, -6.0, 36.53], [-7.23, -4.34, 34.21], [-0.82, 1.86, 31.84], [-7.96, 3.39, 41.28], [-9.49, 2.68, 38.88], [-8.11, 1.71, 36.53], [-8.0, 3.37, 34.21], [-9.56, 2.66, 31.84], [-6.27, 5.78, 41.28], [-7.8, 5.07, 38.88], [-6.42, 4.1, 36.53], [-6.31, 5.77, 34.21], [-7.88, 5.05, 31.84], [-6.73, 0.73, 41.28], [-8.26, 0.02, 38.88], [-6.89, -0.95, 36.53], [-6.77, 0.72, 34.2], [-8.35, -0.0, 31.84], [-5.04, 3.13, 41.28], [-6.58, 2.41, 38.88], [-5.2, 1.44, 36.53], [-5.08, 3.11, 34.21], [-6.65, 2.38, 31.84], [-3.35, 5.52, 41.28], [-4.89, 4.81, 38.88], [-3.51, 3.83, 36.53], [-3.4, 5.5, 34.2], [-4.96, 4.8, 31.84], [-5.5, -1.93, 41.28], [-7.04, -2.64, 38.88], [-5.66, -3.61, 36.53], [-5.54, -1.94, 34.21], [-7.12, -2.66, 31.84], [-3.81, 0.47, 41.28], [-5.35, -0.24, 38.88], [-3.97, -1.22, 36.53], [-3.86, 0.45, 34.21], [-5.43, -0.27, 31.84], [-2.13, 2.86, 41.28], [-3.66, 2.15, 38.88], [-2.28, 1.18, 36.53], [-2.17, 2.84, 34.21], [-3.74, 2.13, 31.85], [-8.42, -1.66, 41.28], [-1.97, 4.54, 38.88], [-8.57, -3.34, 36.53], [-8.46, -1.68, 34.2], [-2.06, 4.53, 31.84], [-2.59, -2.19, 41.28], [-4.12, -2.9, 38.88], [-4.74, 6.49, 36.53], [-2.63, -2.2, 34.21], [-4.2, -2.91, 31.84], [-0.9, 0.2, 41.28], [-2.43, -0.51, 38.88], [-3.05, 8.88, 36.53], [-0.94, 0.19, 34.21], [-2.5, -0.52, 31.84], [-1.67, 7.91, 41.28], [-3.2, 7.2, 38.88], [-1.82, 6.23, 36.53], [-1.71, 7.89, 34.2], [-3.27, 7.19, 31.84]], "largest_force_eV_per_A": 0.008}, "notes_on_the_results": {"known_limit": "Against measurements of liquid metals on crystals with a gap, this method's works of separation did worse than predicting no change. They are those of ideal, clean faces, and can be many times the measured ones, above all on diamond, SiC and nitrides. "}, "run_times": ["structure search with the learned potential PET-MAD and D3 (149 atoms): 130 s on 16 vCPUs (Intel Xeon).", "r²SCAN+rVV10 potentials and edges of a bulk crystal in our DFT code (6 atoms): 5 s on 16 vCPUs (AMD EPYC).", "HSE06 band edges of a bulk crystal in our DFT code (6 atoms): 9 s on 16 vCPUs (AMD EPYC).", "r²SCAN+rVV10 relaxation of a slab in our DFT code, 3 runs (65 to 149 atoms): 43 to 399 s each on 16 vCPUs (AMD EPYC).", "r²SCAN+rVV10 single point of a slab in our DFT code (149 atoms): 391 s on 60 vCPUs (Intel Xeon).", "r²SCAN+rVV10 single point of a slab in our DFT code, 2 runs (65 to 84 atoms): 91 to 154 s each on 16 vCPUs (AMD EPYC, Intel Xeon)."]}